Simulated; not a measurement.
{"formula": "LuBiO4", "space_group": "I4_1/a", "property": "infrared spectrum", "method": {"name": "r²SCAN, from the harmonic vibrations at Γ and the Born charges", "program": "dft", "known_error": "In our tests of r²SCAN on 200 measured infrared and Raman lines of 41 crystals, half of the frequencies were within 1.6% and nine in ten within 7%, soft ones worst, but no intensity was compared with a measurement."}, "notes": ["By symmetry, the optical modes are 3Ag + 5Bg + 5Eg, seen in Raman spectra alone; 4Au + 4Eu, seen in infrared spectra alone; and 3Bu, seen in neither.", "Only a few kinds of bond are examined in naming a mode's motion, so it may also stretch others.", "The lines are at their harmonic, transverse frequencies, and a negative one is imaginary. Stability away from Γ wasn't calculated. Intensities are areas, averaged over directions and for a mole of the formula as it's written. A relative one has the largest as 100, and is null where symmetry forbids the line. Brackets give the direction of the field that is absorbed. Only the main shares of the kinetic energy are given.", "The values leave out spin–orbit coupling.", "The remaining notes are on the crystal's structure and ground state.", "The gap in r²SCAN is typically 20 to 30% too narrow, by our tests."], "caution": "The crystal's structure or ground state is in some doubt; see the notes after the results.", "values": {"infrared_active_lines": 8, "strongest_line_cm-1": null, "as_calculated_for_the_unstable_structure": {"strongest_line_cm-1": 561, "its_intensity_km_per_mol": 1164, "total_intensity_km_per_mol": 4366, "highest_polar_longitudinal_frequency_cm-1": 633, "lines": [{"frequency_cm-1": -32, "symmetry": "Au (∥ c)", "relative_intensity": 15, "raman_active": false, "kinetic_energy": "Bi 41%, O 34%, Lu 24%"}, {"frequency_cm-1": 72, "symmetry": "Bg", "relative_intensity": null, "raman_active": true, "kinetic_energy": "Bi 62%, Lu 29%"}, {"frequency_cm-1": 83, "symmetry": "Eu (⊥ c)", "relative_intensity": 68, "raman_active": false, "kinetic_energy": "O 86%"}, {"frequency_cm-1": 104, "symmetry": "Eg", "relative_intensity": null, "raman_active": true, "kinetic_energy": "Bi 51%, Lu 45%"}, {"frequency_cm-1": 154, "symmetry": "Eg", "relative_intensity": null, "raman_active": true, "kinetic_energy": "Lu 54%, Bi 41%"}, {"frequency_cm-1": 165, "symmetry": "Eu (⊥ c)", "relative_intensity": 20, "raman_active": false, "kinetic_energy": "Lu 58%, Bi 31%"}, {"frequency_cm-1": 168, "symmetry": "Bg", "relative_intensity": null, "raman_active": true, "kinetic_energy": "Lu 70%, Bi 24%"}, {"frequency_cm-1": 192, "symmetry": "Au (∥ c)", "relative_intensity": 37, "raman_active": false, "kinetic_energy": "O 60%, Lu 35%"}, {"frequency_cm-1": 225, "symmetry": "Ag", "relative_intensity": null, "raman_active": true, "kinetic_energy": "O 100%"}, {"frequency_cm-1": 234, "symmetry": "Bu", "relative_intensity": null, "raman_active": false, "kinetic_energy": "O 100%"}, {"frequency_cm-1": 295, "symmetry": "Ag", "relative_intensity": null, "raman_active": true, "kinetic_energy": "O 100%"}, {"frequency_cm-1": 298, "symmetry": "Bg", "relative_intensity": null, "raman_active": true, "kinetic_energy": "O 91%"}, {"frequency_cm-1": 323, "symmetry": "Eg", "relative_intensity": null, "raman_active": true, "kinetic_energy": "O 95%"}, {"frequency_cm-1": 365, "symmetry": "Eu (⊥ c)", "relative_intensity": 62, "raman_active": false, "kinetic_energy": "O 97%"}, {"frequency_cm-1": 387, "symmetry": "Au (∥ c)", "relative_intensity": 60, "raman_active": false, "kinetic_energy": "O 94%"}, {"frequency_cm-1": 414, "symmetry": "Eg", "relative_intensity": null, "raman_active": true, "kinetic_energy": "O 99%"}, {"frequency_cm-1": 459, "symmetry": "Bg", "relative_intensity": null, "raman_active": true, "kinetic_energy": "O 98%"}, {"frequency_cm-1": 525, "symmetry": "Bu", "relative_intensity": null, "raman_active": false, "kinetic_energy": "O 100%"}, {"frequency_cm-1": 561, "symmetry": "Eu (⊥ c)", "relative_intensity": 100, "raman_active": false, "kinetic_energy": "O 93%", "motion": "stretches Bi–O"}, {"frequency_cm-1": 595, "symmetry": "Au (∥ c)", "relative_intensity": 14, "raman_active": false, "kinetic_energy": "O 98%", "motion": "stretches Bi–O"}, {"frequency_cm-1": 608, "symmetry": "Bu", "relative_intensity": null, "raman_active": false, "kinetic_energy": "O 100%", "motion": "stretches Bi–O"}, {"frequency_cm-1": 610, "symmetry": "Ag", "relative_intensity": null, "raman_active": true, "kinetic_energy": "O 100%", "motion": "stretches Bi–O"}, {"frequency_cm-1": 614, "symmetry": "Bg", "relative_intensity": null, "raman_active": true, "kinetic_energy": "O 95%", "motion": "stretches Bi–O"}, {"frequency_cm-1": 644, "symmetry": "Eg", "relative_intensity": null, "raman_active": true, "kinetic_energy": "O 96%", "motion": "stretches Bi–O"}]}}, "structure": {"origin_choice": 2, "cell": {"a": 5.263, "c": 11.012}, "sites": [["Lu", "4a", 0, 0.25, 0.125], ["Bi", "4b", 0, 0.25, 0.625], ["O", "16f", 0.2045, -0.01, 0.7208]], "relaxed_in": "r²SCAN", "starting_structure": "a guess, made by putting other elements into a known structure and scaling its cell"}, "ground_state": {"method": "r²SCAN", "program": "dft", "energy_above_hull_meV_per_atom": 7, "magnetic_order": "none"}, "notes_on_the_results": {"notes": ["No line or strength counts as a value, since the structure is unstable.", "The Born charges, as means over directions and each element's atoms, are 4.06 for Lu, 4.91 for Bi and −2.24 for O.", "An imaginary frequency means that in r²SCAN the crystal would distort along that vibration. Moving the atoms along the vibration at 32i cm⁻¹ would lower the space group to I4_1.", "The remaining notes are on the crystal's structure and ground state.", "The crystal's relaxation moved far from the starting structure.", "The crystal lies 7 meV per atom above another structure of this formula, one built by analogy with a form of LuNbO₄, in space group P2/c."]}, "run_times": {"this_property": ["r²SCAN DFPT Γ-point phonons, permittivity and Born charges with their ground state (12 atoms, 144 k-points, further k-points of its own for the field's response): 95 s on 16 vCPUs (Intel Xeon).", "r²SCAN DFPT Γ-point phonons with their ground state (12 atoms, 600 k-points): 1.8 min on 16 vCPUs (Intel Xeon).", "Together these used 54 vCPU-minutes."]}}